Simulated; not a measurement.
{"material": "R-3m Bi(0001) on R-3m Sr₃P₂O₈(0001)", "family": "metals on semiconductors and insulators", "design": {"substrate": "Sr3P2O8", "film": "Bi", "fit": 1}, "method": "One abrupt interface between two stoichiometric slabs in vacuum, at 0 K, with the film strained to the substrate. Indices are on the axes of each space group's standard setting. Each crystal was relaxed beforehand in r²SCAN+rVV10 in VASP. The learned potential PET-MAD ranked its faces and endings, and with D3 chose the arrangement, and but for magnetic metals and some other magnets set the film's thinning and inner displacements and each slab's far face, which DFT holds as they are. r²SCAN+rVV10 in our DFT code (PAW, 480 eV, dipole correction) relaxed up to 6 Å on each side of the interface, and the same atoms of each slab alone, for up to three pairs of endings. The values are those of the pair with the highest work of separation less the cost of its two cuts, which is the potential's less what the bare slabs gain in DFT. Band edges are those of the unstrained bulk crystals in HSE06, plus any spin–orbit shift from r²SCAN in VASP, lined up by the atoms' potentials in each slab's middle, and followed to the interface along any field there.", "check_against_measurements": {"summary": "The barriers were compared with published measurements on 249 pairs, whatever face was measured and with a pair's two barriers related by its measured gap, and were 0.45 eV off for electrons and 0.53 for holes (root mean square), with the largest misses on wide gaps. Their differences between two substrates under one metal beat predicting none, though for electrons only narrowly without the gaps of over 5 eV, but those between two metals on one substrate didn't: they were 0.44 eV off against 0.38, though 70% of those measured at 0.2 eV or more had the right sign. The works were compared with those of 62 pairs, mostly from liquid drops on ceramics or glass and then raised by 28% (the median by which the solid metals' calculated surface energies exceed their liquids' measured surface tensions), and were 0.76 J/m² too high on average, most of all on nitrides, SiC and diamond, and their differences were worse than predicting none (1.04 against 0.54 J/m²). The dipole is unchecked. Where two metals' barriers were calculated to differ by 0.65 eV or more, the measured difference was typically a third of that, so a ranking of metals is the calculation's, and may not hold in real contacts. The 25 electron barriers that were calculated at 0.6 eV or less, with 1.5 eV or more for holes, were 0.5 eV too low on average. About a fifth of the library was added after this comparison: most of its magnets, ordered alloys and semimetals, every crystal of over 24 atoms, and those with Pr, Nd or a noble gas. Eleven electron barriers with those metals, seven of them Cr's, were then 0.77 eV off, or 0.43 without Cr on BN, which was 2.2 eV too low. Three more were stopped unfinished.", "properties": {"electron barrier": {"bar": "missed, with an error in a change of substrate of 0.63 eV, against a bar of 0.40 and 1.31 for predicting no change", "least_change_taken_as_resolved": "0.65 eV"}, "hole barrier": {"bar": "missed, with an error in a change of substrate of 0.80 eV, against a bar of 0.40 and 1.71 for predicting no change", "least_change_taken_as_resolved": "0.8 eV"}}, "failed": {"a barrier's change between two metals on one substrate": "an error of 0.44 eV, against a bar of 0.40 and 0.38 for predicting no change", "work of separation": "an error in a change of 1.04 J/m², against a bar of 0.45 and 0.54 for predicting no change"}}, "known_limit": "Against measurements of liquid metals on crystals with a gap, this method's works of separation did worse than predicting no change. They are those of ideal, clean faces, and can be many times the measured ones, above all on diamond, SiC and nitrides. Our DFT code often warns that a k-mesh, which is shifted off Γ, lacks the crystal's symmetry. For 107 bulk crystals with that warning, the HSE06 gaps were within 0.1 eV of VASP's. Its effect on the slabs is untested.", "warnings": ["Nothing tests how far the two crystals would react in time, or whether this interface could be grown. Other faces, endings or oxygen contents can give very different values."], "caution": "Some of these results are doubtful; see the notes after them.", "substrate": {"formula": "Sr3P2O8", "space_group": "R-3m", "lattice_lengths_A": [5.363, 5.363, 19.742], "face": "(0001)", "cells_in_the_ending": 1, "outer_planes_before_relaxing": "Sr, O₃ at 0.5 Å, P at 1.1 Å, SrO₂ at 2.5 Å", "on_the_relaxed_bare_face": "each element's outermost atom lies at a depth of 0.0 Å for Sr, 0.4 Å for O and 0.9 Å for P", "hse06_gap_eV": 7.53, "r2scan_rvv10_gap_without_spin_orbit_coupling_eV": 6.48, "spin_orbit_coupling_included": true, "bare_ionisation_energy_eV": 5.41, "bare_electron_affinity_eV": -2.12}, "film": {"formula": "Bi", "space_group": "R-3m", "lattice_lengths_A": [4.524, 4.524, 12.052], "face": "(0001)", "cells_in_the_ending": 1, "outer_planes_before_relaxing": "Bi, Bi at 1.6 Å", "note": "The lattice lengths are the unstrained crystal's, and the bare levels the strained film's.", "bare_work_function_eV": 4.3}, "fit": "4 cells of Bi(0001) on 3 of Sr₃P₂O₈(0001), with [11-20] along [10-10], in 74.7 Å² and 141 atoms; the film is strained by +2.7% and +2.7% in the plane and −3.5% along its normal", "values": {"electron_barrier_eV": 5.78, "hole_barrier_eV": 1.75, "work_of_separation_J_per_m2": 0.27, "shortest_distance_across_A": 3.56, "interface_dipole_eV": 0.64}, "standard_errors": {}, "definitions": {"electron_barrier_eV": "The substrate's conduction edge less the Fermi level.", "hole_barrier_eV": "The Fermi level less the substrate's valence edge.", "work_of_separation_J_per_m2": "The energy to part the interface into two relaxed slabs, with the film still strained.", "shortest_distance_across_A": "The shortest distance between an atom of the substrate and one of the film.", "interface_dipole_eV": "How far joining raises the film's levels against the substrate's, from where a common vacuum level puts them."}, "search": ["the learned potential PET-MAD, with D3's dispersion, relaxed 32 placings, and has a work of separation of 0.30 J/m² for this one", "Sr₃P₂O₈ ends, before relaxing and in one cell of its face, in Sr, O₃ at 0.5 Å, P at 1.1 Å, SrO₂ at 2.5 Å", "Bi ends, before relaxing and in one cell of its face, in Bi, Bi at 1.6 Å"], "other_endings": [], "bonding": "shortest distance across 3.56 Å (Bi–Sr, the film's atom first); contacts within 1.17 times their covalent radii and 0.7 Å of both atoms' shortest: Bi–Sr 4.0 per nm² at 3.56 Å", "structure": {"cell_A": [[0.0, 9.289, 0.0], [-8.045, -4.645, 0.0], [0.0, 0.0, 44.8]], "symbols": "Sr O O O P O Sr O P O O O Sr Sr O O O P O Sr O P O O O Sr Sr O O O P O Sr O P O O O Sr Sr O O O P O Sr O P O O O Sr Sr O O O P O Sr O P O O O Sr Sr O O O P O Sr O P O O O Sr Sr O O O P O Sr O P O O O Sr Sr O O O P O Sr O P O O O Sr Sr O O O P O Sr O P O O O Sr Bi Bi Bi Bi Bi Bi Bi Bi Bi Bi Bi Bi Bi Bi Bi Bi Bi Bi Bi Bi Bi Bi Bi Bi", "substrate_atoms": 117, "positions_from_the_learned_potential_A": [[-5.36, -0.0, 7.08], [-1.43, 2.27, 7.46], [-3.93, 2.28, 7.45], [-2.69, 0.1, 7.44], [-2.68, 1.55, 7.99], [-5.36, -0.01, 9.39], [-5.36, 3.1, 9.39], [-2.68, 1.54, 9.53], [-5.36, -0.0, 10.92], [-3.95, 3.92, 11.43], [-6.78, 3.91, 11.43], [-5.36, 1.46, 11.43], [-2.68, 1.55, 11.96], [-5.36, 3.1, 13.51], [-4.11, 0.73, 14.05], [-1.26, 0.73, 14.05], [-2.68, 3.19, 14.05], [-2.68, 4.64, 14.57], [-5.36, 3.1, 15.94], [-2.68, 1.55, 16.02], [-2.68, 4.64, 16.1], [-5.36, 3.1, 17.47], [-6.62, 2.37, 18.0], [-4.11, 2.37, 18.0], [-5.36, 4.55, 18.0], [-8.04, 4.64, 18.54], [-2.68, 1.55, 20.09], [-4.1, 3.82, 20.6], [-6.62, 3.83, 20.6], [-5.37, 1.64, 20.6], [-5.36, 3.1, 21.12], [-2.71, 1.54, 22.5], [-5.35, 0.0, 22.65], [-5.37, 3.1, 22.65], [-2.69, 1.54, 24.04], [-3.94, 0.83, 24.59], [-1.43, 0.81, 24.56], [-2.67, 2.99, 24.56], [-5.36, 3.11, 24.97], [-8.04, 4.64, 7.08], [-4.11, 6.91, 7.46], [-6.61, -2.36, 7.45], [-5.37, 4.75, 7.44], [-5.36, 6.19, 7.99], [-0.0, 9.28, 9.39], [-8.04, -1.54, 9.39], [-5.37, 6.18, 9.53], [-0.0, 9.29, 10.92], [-6.63, -0.73, 11.43], [-1.42, 3.91, 11.43], [-8.04, -3.19, 11.43], [-5.36, -3.1, 11.96], [-8.04, -1.55, 13.51], [-6.79, 5.37, 14.05], [-3.94, 5.37, 14.05], [-5.36, -1.45, 14.05], [-5.36, -0.0, 14.57], [-8.04, -1.55, 15.94], [-5.36, -3.1, 16.02], [-5.36, -0.0, 16.1], [-8.04, -1.55, 17.47], [-1.26, 2.37, 18.0], [-6.79, -2.27, 18.0], [-8.04, -0.1, 18.0], [-2.68, 4.64, 18.54], [-5.36, -3.1, 20.09], [-6.78, -0.82, 20.6], [-1.26, 3.83, 20.6], [-0.01, 1.64, 20.6], [-0.0, 3.09, 21.11], [-5.37, -3.08, 22.5], [-8.04, 4.64, 22.65], [-0.01, 3.09, 22.64], [-5.36, -3.09, 24.04], [-6.62, -3.81, 24.57], [-4.11, 5.46, 24.56], [-5.35, -1.65, 24.58], [-0.01, 3.09, 24.97], [-2.68, 4.64, 7.08], [-6.79, 2.27, 7.46], [-1.25, 6.93, 7.45], [-0.01, 4.75, 7.44], [-0.0, 6.19, 7.99], [-2.68, 4.64, 9.39], [-2.68, -1.54, 9.39], [-0.0, 6.18, 9.53], [-2.68, 4.64, 10.92], [-1.26, -0.73, 11.43], [-4.1, -0.73, 11.43], [-2.68, 6.1, 11.43], [-8.04, 1.55, 11.96], [-2.68, 7.74, 13.51], [-1.42, 5.37, 14.05], [-6.62, 0.73, 14.05], [-8.04, 3.19, 14.05], [-0.0, 9.29, 14.57], [-2.68, 7.74, 15.94], [-8.04, 1.55, 16.02], [-0.0, 9.29, 16.1], [-2.68, 7.74, 17.47], [-3.94, 7.02, 18.0], [-1.42, 7.02, 18.0], [-2.68, -0.1, 18.0], [-5.36, 0.0, 18.54], [-8.04, 1.55, 20.09], [-1.42, 8.47, 20.6], [-3.94, -0.82, 20.6], [-2.69, 6.28, 20.6], [-2.68, 7.74, 21.12], [-8.04, 1.54, 22.5], [-2.67, 4.65, 22.65], [-2.69, 7.74, 22.65], [-8.04, 1.55, 24.04], [-1.25, 5.48, 24.57], [-6.79, 0.82, 24.58], [-8.03, 2.99, 24.57], [-2.67, 7.74, 24.97], [-6.68, -2.3, 37.72], [-4.0, -2.29, 36.18], [-5.35, 4.66, 33.68], [-6.69, -2.31, 32.16], [-4.04, 2.32, 29.73], [-5.36, 4.69, 28.25], [-6.68, 2.35, 37.72], [-4.0, 2.35, 36.18], [-5.35, 0.01, 33.68], [-6.69, 2.34, 32.16], [-3.99, -2.27, 29.73], [-5.34, 0.01, 28.14], [-2.66, 0.02, 37.72], [-8.03, -4.62, 36.18], [-1.33, 6.98, 33.68], [-2.67, 0.01, 32.16], [-8.0, -0.01, 29.73], [-1.28, 6.98, 28.25], [-2.66, 4.67, 37.72], [-8.03, 0.03, 36.18], [-1.33, 2.33, 33.68], [-2.67, 4.66, 32.15], [-8.02, -4.63, 29.77], [-1.34, 2.31, 28.25]], "relaxed_positions_A": [[-5.36, -0.0, 7.08], [-1.43, 2.27, 7.46], [-3.93, 2.28, 7.45], [-2.69, 0.1, 7.44], [-2.68, 1.55, 7.99], [-5.36, -0.01, 9.39], [-5.36, 3.1, 9.39], [-2.68, 1.54, 9.53], [-5.36, -0.0, 10.92], [-3.95, 3.92, 11.43], [-6.78, 3.91, 11.43], [-5.36, 1.46, 11.43], [-2.68, 1.55, 11.96], [-5.36, 3.1, 13.51], [-4.11, 0.73, 14.05], [-1.26, 0.73, 14.05], [-2.68, 3.19, 14.05], [-2.68, 4.64, 14.57], [-5.36, 3.1, 15.94], [-2.68, 1.55, 16.02], [-2.68, 4.64, 16.1], [-5.36, 3.1, 17.47], [-6.62, 2.37, 18.0], [-4.11, 2.37, 18.0], [-5.36, 4.55, 18.0], [-8.04, 4.64, 18.54], [-2.68, 1.55, 20.09], [-4.1, 3.83, 20.62], [-6.63, 3.83, 20.61], [-5.36, 1.64, 20.62], [-5.36, 3.1, 21.13], [-2.71, 1.53, 22.53], [-5.36, 0.0, 22.65], [-5.37, 3.1, 22.66], [-2.68, 1.54, 24.08], [-3.94, 0.83, 24.63], [-1.43, 0.82, 24.6], [-2.68, 2.99, 24.61], [-5.36, 3.08, 24.98], [-8.04, 4.64, 7.08], [-4.11, 6.91, 7.46], [-6.61, -2.36, 7.45], [-5.37, 4.75, 7.44], [-5.36, 6.19, 7.99], [-0.0, 9.28, 9.39], [-8.04, -1.54, 9.39], [-5.37, 6.18, 9.53], [-0.0, 9.29, 10.92], [-6.63, -0.73, 11.43], [-1.42, 3.91, 11.43], [-8.04, -3.19, 11.43], [-5.36, -3.1, 11.96], [-8.04, -1.55, 13.51], [-6.79, 5.37, 14.05], [-3.94, 5.37, 14.05], [-5.36, -1.45, 14.05], [-5.36, 0.0, 14.57], [-8.04, -1.55, 15.94], [-5.36, -3.1, 16.02], [-5.36, 0.0, 16.1], [-8.04, -1.55, 17.47], [-1.26, 2.37, 18.0], [-6.79, -2.27, 18.0], [-8.04, -0.1, 18.0], [-2.68, 4.64, 18.54], [-5.36, -3.1, 20.09], [-6.78, -0.82, 20.62], [-1.26, 3.82, 20.61], [-0.0, 1.64, 20.62], [-0.0, 3.1, 21.13], [-5.37, -3.08, 22.53], [-8.04, 4.65, 22.66], [-0.01, 3.09, 22.66], [-5.36, -3.09, 24.08], [-6.62, -3.81, 24.61], [-4.11, 5.47, 24.6], [-5.36, -1.65, 24.62], [0.01, 3.11, 24.98], [-2.68, 4.64, 7.08], [-6.79, 2.27, 7.46], [-1.25, 6.93, 7.45], [-0.01, 4.75, 7.44], [-0.0, 6.19, 7.99], [-2.68, 4.64, 9.39], [-2.68, -1.54, 9.39], [-0.0, 6.18, 9.53], [-2.68, 4.64, 10.92], [-1.26, -0.73, 11.43], [-4.1, -0.73, 11.43], [-2.68, 6.1, 11.43], [-8.04, 1.55, 11.96], [-2.68, 7.74, 13.51], [-1.42, 5.37, 14.05], [-6.62, 0.73, 14.05], [-8.04, 3.19, 14.05], [0.0, 9.29, 14.57], [-2.68, 7.74, 15.94], [-8.04, 1.55, 16.02], [0.0, 9.29, 16.1], [-2.68, 7.74, 17.47], [-3.94, 7.02, 18.0], [-1.42, 7.02, 18.0], [-2.68, -0.1, 18.0], [-5.36, 0.0, 18.54], [-8.04, 1.55, 20.09], [-1.42, 8.47, 20.62], [-3.94, -0.82, 20.62], [-2.68, 6.28, 20.62], [-2.68, 7.74, 21.13], [-8.04, 1.54, 22.53], [-2.68, 4.65, 22.65], [-2.68, 7.74, 22.66], [-8.04, 1.55, 24.08], [-1.25, 5.47, 24.61], [-6.79, 0.82, 24.62], [-8.03, 2.99, 24.61], [-2.69, 7.74, 24.98], [-6.66, -2.27, 37.64], [-3.98, -2.26, 36.1], [-5.33, 4.69, 33.6], [-6.67, -2.29, 32.05], [-4.1, 2.32, 29.63], [-5.38, 4.74, 28.12], [-6.66, 2.38, 37.64], [-3.98, 2.38, 36.1], [-5.33, 0.04, 33.6], [-6.68, 2.35, 32.05], [-3.97, -2.25, 29.64], [-5.36, -0.01, 27.93], [-2.64, 0.06, 37.64], [-8.0, -4.58, 36.1], [-1.31, 7.01, 33.6], [-2.66, 0.04, 32.05], [-7.99, -0.07, 29.63], [-1.24, 6.94, 28.13], [-2.64, 4.7, 37.64], [-8.0, 0.06, 36.1], [-1.31, 2.37, 33.6], [-2.65, 4.68, 32.04], [-8.03, -4.64, 29.72], [-1.41, 2.24, 28.12]], "largest_force_eV_per_A": 0.073}, "notes_on_the_results": {"warnings": ["Bi has few states at its Fermi level, which its faces, strain or doping can therefore move, and it's calculated without spin–orbit coupling."]}, "run_times": ["structure search with the learned potential PET-MAD and D3 (141 atoms): 392 s on 16 vCPUs (AMD EPYC).", "r²SCAN+rVV10 potentials and edges of a bulk crystal in our DFT code (13 atoms): 6 s on 16 vCPUs (AMD EPYC).", "HSE06 band edges of a bulk crystal in our DFT code (13 atoms): 11 s on 16 vCPUs (AMD EPYC).", "r²SCAN+rVV10 relaxation of a slab in our DFT code, 3 runs (24 to 141 atoms): 40 to 227 s each on 16 vCPUs (AMD EPYC, Intel Xeon).", "r²SCAN+rVV10 single point of a slab in our DFT code (141 atoms): 317 s on 60 vCPUs (Intel Xeon).", "r²SCAN+rVV10 single point of a slab in our DFT code, 2 runs (24 to 117 atoms): 54 to 230 s each on 16 vCPUs (AMD EPYC)."]}